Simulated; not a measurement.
{"title": "Electromigration barriers: the Si interstitial in HfSi2", "crystal": {"formula": "HfSi2", "structure": "C49", "space group": "Cmcm (63)", "r²SCAN conventional cell's edges in Å, and its angles": [3.656, 14.59, 3.641, 90.0, 90.0, 90.0]}, "method": "Plane-wave PAW DFT in our DFT code, in a periodic cell of 108 sites, at the perfect crystal's lattice at 0 K, with no spin–orbit coupling or zero-point energy. The learned potential PET-MAD proposed the starting structures, and gives none of the values. Structures and vibrations are r²SCAN's, without spin, with 0.25 eV of Gaussian smearing and k-points about 0.24 Å⁻¹ apart. Energies are single points on an interpolated mesh that is three times as fine, extrapolated from 0.15 eV of smearing to none, each with a search for lower electronic and magnetic states at 0.34 Å⁻¹. PBEsol and RPBE take those structures, scaled to their own volumes of the crystal. The smooth cutoff's middle is 360 eV in r²SCAN and 360 eV in the others. Each energy is corrected to zero pressure, by r²SCAN's stress and bulk modulus. The vibrations of the saddle of hop 3 were run separately, in 5 minutes on an H100, and aren't among its listed runs.", "lab_check": "This method missed its lab check. The main method differed from the measured values of 12 energies of vacancies' formation and migration by 12% on average; 5 elements' activation energies of self-diffusion by 3% on average; 5 elements' diffusion coefficients at high temperatures by a factor of 6.9 on average (all too low); 7 tracers' activation energies in compounds by 27% on average (5 too high); and 4 tracers' diffusion coefficients in compounds by a factor of 110 on average (all too low). Those are in Al, Co, Cu, Mo, MoSi2, Ni2Si, Ni3Al, NiAl, TiAl and W, and we found no firm value for Ru, Rh or Ir. Only the compounds' tracers were outside our limits. Compounds were taken as exactly stoichiometric, though a slight excess of one element can move their energies by more than these misses.", "our_tests": "In r²SCAN, in five or six crystals of high symmetry, cells of over twice the size moved 24 single defects' formation energies by 2% on average (0.13 eV at most), and 10 vacancies' barriers by 2% (0.08 eV). One of those cells' 9 searches for an interstitial missed its lowest form, by 0.2 eV. Denser k-points moved such energies by under 1% on average, and prefactors by up to threefold. A second search, on another potential, repeated 20 of 20 defects' barriers, and VASP's single points differed on 13 by under 1% on average (0.04 eV at most). A search can still miss a lower form or route. ", "about": "As this defect travels it carries 1 Si atom with it. A migration barrier is the highest saddle of the lowest route found on which the defect advances without end, over the lowest form that has the same atoms, which needn't lie on that route. How much it carries depends on its number too, so the activation energy adds its formation energy, with atoms taken from or given to the bulk. That is an effective energy at 300 °C, with the chemical potentials that the bulk's single defects set at the exact composition. Rates are from classical harmonic transition-state theory, with the forms in equilibrium with each other, and are poor for barriers under about 0.15 eV. All methods use r²SCAN's vibrations of all the free atoms, in which any mode under 1.0 THz counts as that, but for a saddle's unstable one. Diffusion is that of a walk on the listed hops. A hop with no prefactor of its own takes that of r²SCAN's limiting one, and a form with no vibrations of its own takes the entropy of r²SCAN's lowest. The walk's count of parallel paths can be threefold off. The temperatures stand for a working chip, an accelerated test and the hottest step in making its wiring, at zero pressure. The current's force isn't calculated here. Lengths are in Å, volumes in Å³, charges in e and moments in μB. Bader charges are rough, and are left out where the program found their basins unstable.", "search": {"about": "The potential tried the extra atom's hops, alone and in exchange with a neighbour. The defect could have at most two further misplaced atoms or empty sites, within about 5 Å. It sought no saddle over 7 eV. r²SCAN screened the likely hops by single points, and refined the lowest routes by climbing-image elastic bands.", "on the potential": {"forms": 3, "elastic bands": 62}, "in r²SCAN": {"single points": 8, "relaxations": 1, "elastic bands": 4}}, "effective formation energy of its lowest form, eV": {"r²SCAN": 3.54, "PBEsol": 3.49, "RPBE": 3.3, "spread": "0.24 eV, or 7% of their mean size"}, "supercell": [[10.9682, 0.0, 0.0], [-5.4841, 7.2948, 10.9243], [5.4841, -7.2948, 10.9243]], "perfect crystal, in r²SCAN": {"Si": {"mean Bader charge": -0.73, "mean Bader volume": 17.6}, "Hf": {"mean Bader charge": 1.46, "mean Bader volume": 13.4}}, "forms, with energies over each method's lowest": [{"form": 1, "energy, eV": {"r²SCAN": 0.0, "PBEsol": 0.0, "RPBE": 0.0}, "in r²SCAN": {"parts": [{"part": "Si interstitial", "neighbours": {"Si": "5 at 2.31", "Hf": "1 at 2.81, 4 at 2.85"}, "Bader charge": -0.24, "Bader volume": 12.8}], "structure": {"elements, in order": "Si73Hf36", "positions": [[5.484, -2.8183, 13.6551], [7.3166, 3.6645, 11.8383], [7.3053, -6.5111, 11.8358], [1.8189, -0.7581, 2.731], [1.8682, 3.6372, 6.4219], [7.3166, 3.6646, 15.4722], [1.8212, 0.7838, 4.5504], [1.832, -0.7815, 6.3706], [1.8227, 3.6429, 10.027], [12.783, -3.6375, 8.1626], [1.8336, 0.7623, 8.2009], [1.8357, -0.7942, 10.0205], [1.8227, 3.648, 13.6553], [12.7552, -3.651, 11.7852], [1.8273, 0.7681, 11.8321], [1.8191, -0.7759, 13.6553], [7.3068, -3.6518, 6.3592], [12.7552, -3.6509, 15.5254], [1.8273, 0.7682, 15.4785], [1.8357, -0.7941, 17.2901], [7.3523, -3.6578, 9.9642], [7.2988, 3.6573, 8.2237], [1.8336, 0.7623, 19.1097], [-3.6521, 6.5131, 10.0157], [10.9683, -3.6576, 13.6553], [0.0001, 3.655, 11.8372], [10.9683, -6.5397, 11.8215], [5.4842, -0.7915, 2.731], [5.484, 3.6425, 6.4169], [0.0001, 3.6551, 15.4734], [5.4842, 0.7552, 4.5648], [5.4841, -0.7934, 6.3783], [5.4841, 3.6456, 10.0288], [5.4841, -3.645, 8.1629], [5.4841, 0.7792, 8.1938], [5.4841, -0.7667, 10.0188], [5.4841, 3.6556, 13.6553], [5.4842, -3.6947, 11.5291], [5.4841, 0.8816, 11.7886], [5.484, -0.5042, 13.6553], [10.9682, -3.6491, 6.3575], [5.484, -3.6944, 15.7813], [5.4841, 0.8816, 15.5219], [5.4841, -0.7667, 17.2918], [10.9681, -3.6524, 9.9694], [0.0001, 3.6499, 8.2233], [5.4841, 0.7792, 19.1168], [0.0, 6.5013, 10.008], [3.3454, -3.6953, 13.6554], [3.6516, 3.6645, 11.8383], [14.6312, -6.5112, 11.8358], [9.1492, -0.7583, 2.731], [-1.8682, 3.6372, 6.422], [3.6517, 3.6645, 15.4722], [9.147, 0.7836, 4.5505], [9.1362, -0.7818, 6.3706], [-1.8227, 3.643, 10.027], [9.1535, -3.6375, 8.1626], [9.1347, 0.7621, 8.2009], [9.1325, -0.7943, 10.0205], [-1.8227, 3.6481, 13.6553], [9.1812, -3.6511, 11.7855], [9.1409, 0.7682, 11.8321], [9.149, -0.7759, 13.6553], [3.6614, -3.6518, 6.3592], [9.1813, -3.6511, 15.5251], [9.1408, 0.7682, 15.4785], [9.1325, -0.7944, 17.29], [3.6159, -3.6577, 9.9643], [3.6694, 3.6573, 8.2237], [9.1347, 0.7621, 19.1096], [3.6521, 6.513, 10.0157], [2.1385, 3.599, 2.7312], [7.3216, 1.564, 13.6553], [7.2966, -1.562, 11.85], [7.323, 1.5468, 17.3021], [7.2966, -1.5619, 15.4605], [12.7934, -5.7545, 10.0023], [7.3129, -1.5444, 19.1217], [7.2782, 1.5012, 2.731], [1.8318, 5.753, 11.835], [7.3093, 1.5403, 6.3839], [7.3159, -1.5418, 4.5513], [7.323, 1.5468, 10.0085], [7.3129, -1.5444, 8.1888], [0.0, 1.5462, 13.6553], [10.9682, -1.5469, 11.8263], [0.0, 1.5354, 17.2884], [10.9682, -1.5468, 15.4843], [5.4841, -5.7889, 9.9712], [10.9682, -1.5342, 19.1237], [0.0001, 1.6644, 2.731], [5.4842, 5.7563, 11.8347], [0.0, 1.506, 6.4151], [10.9682, -1.5385, 4.5516], [0.0, 1.5354, 10.0221], [10.9682, -1.5343, 8.1868], [3.6466, 1.564, 13.6552], [3.6714, -1.5619, 11.8499], [3.6451, 1.5468, 17.3021], [3.6714, -1.5617, 15.4608], [9.143, -5.7545, 10.0025], [3.6553, -1.5443, 19.1217], [3.6903, 1.5012, 2.731], [-1.8318, 5.7531, 11.8351], [3.6589, 1.5404, 6.3839], [3.6523, -1.5417, 4.5513], [3.6451, 1.5468, 10.0085], [3.6553, -1.5444, 8.1889]]}}}], "hops, with energies likewise": [{"hop": 1, "from form": 1, "to form": 1, "moves": ["Si goes 1.75 Å, from Si's site to off the sites", "Si goes 1.75 Å, from off the sites to Si's site"], "saddle, eV": {"r²SCAN": 0.8, "PBEsol": 0.81, "RPBE": 0.71}, "r²SCAN Vineyard prefactor from form 1, THz": 3.3}, {"hop": 2, "from form": 1, "to form": 1, "moves": ["Si goes 1.75 Å, from off the sites to Si's site", "Si goes 1.75 Å, from Si's site to off the sites"], "saddle, eV": {"r²SCAN": 0.84, "PBEsol": 0.87, "RPBE": 0.71}, "r²SCAN Vineyard prefactor from form 1, THz": 2.9}, {"hop": 3, "from form": 1, "to form": 1, "moves": ["Si goes 2.08 Å, from Si's site to Si's site", "Si goes 1.94 Å along about ⟨010⟩, from off the sites to Si's site", "Si goes 1.94 Å along about ⟨010⟩, from Si's site to off the sites"], "saddle, eV": {"r²SCAN": 1.13, "PBEsol": 0.92, "RPBE": 0.98}, "r²SCAN Vineyard prefactor from form 1, THz": 17.0}, {"hop": 4, "from form": 1, "to form": 1, "moves": ["Si goes 2.01 Å, from Si's site to off the sites", "Si goes 2.01 Å, from off the sites to Si's site"], "saddle, eV": {"r²SCAN": 1.37, "PBEsol": 1.34, "RPBE": 1.25}, "r²SCAN Vineyard prefactor from form 1, THz": 18.0}], "directions": {"along a": {"the hops in one period of r²SCAN's route, each in some orientation and sense": [1], "limiting hop": {"r²SCAN": 1, "PBEsol": 1, "RPBE": 1}, "migration barrier, eV": {"r²SCAN": 0.8, "PBEsol": 0.81, "RPBE": 0.71, "spread": "0.11 eV, or 14% of their mean size"}, "activation energy, with its formation, eV": {"r²SCAN": 4.34, "PBEsol": 4.3, "RPBE": 4.0, "spread": "0.33 eV, or 8% of their mean size"}, "r²SCAN migration volume": 3.4, "rates": {"r²SCAN unstable mode, i THz": 4.1, "r²SCAN Vineyard prefactor from form 1, in the fixed cell, THz": 3.3, "prefactor with thermal expansion, as used, THz": 9.3, "log10 of the passages over one such saddle each way, per second, over the number of defects in the lowest form": {"100 °C": {"r²SCAN": 2.2, "PBEsol": 2.0, "RPBE": 3.4, "spread": 1.4}, "300 °C": {"r²SCAN": 6.0, "PBEsol": 5.8, "RPBE": 6.8, "spread": 1.0}, "400 °C": {"r²SCAN": 7.0, "PBEsol": 6.9, "RPBE": 7.7, "spread": 0.8}}}, "log10 of the defect's own diffusion coefficient at 300 °C, in cm²/s": {"r²SCAN": -8.9, "PBEsol": -9.1, "RPBE": -8.1}, "limiting saddle, in r²SCAN": {"moving atoms": [{"element": "Si", "off the straight line": 0.03, "neighbours": {"Si": "1 at 2.20, 2 at 2.27, 1 at 2.58, 1 at 2.71", "Hf": "1 at 2.65, 2 at 2.72"}}, {"element": "Si", "off the straight line": 0.03, "neighbours": {"Si": "1 at 2.20, 2 at 2.27, 1 at 2.58, 1 at 2.71", "Hf": "1 at 2.65, 2 at 2.72"}}], "structure": {"elements, in order": "Si73Hf36", "positions": [[6.2122, -3.1991, 13.6553], [7.3122, 3.6526, 11.8477], [7.3122, -6.4664, 11.8495], [1.8281, -0.7427, 2.731], [1.8281, 3.633, 6.4168], [7.3121, 3.6526, 15.4629], [1.8281, 0.8284, 4.5368], [1.8281, -0.7532, 6.3536], [1.8281, 3.6391, 10.0259], [12.7962, -3.6481, 8.1293], [1.8281, 0.7747, 8.1969], [1.8281, -0.7743, 10.009], [1.8281, 3.6442, 13.6553], [12.7962, -3.6497, 11.7984], [1.8281, 0.7859, 11.8279], [1.8281, -0.7543, 13.6553], [7.3122, -3.6556, 6.3604], [12.7962, -3.6497, 15.5122], [1.8281, 0.7859, 15.4826], [1.8281, -0.7743, 17.3015], [7.3122, -3.6618, 9.9694], [7.3121, 3.6467, 8.257], [1.8281, 0.7747, 19.1137], [-3.656, 6.5416, 10.0327], [11.0848, -3.6458, 13.6553], [0.0008, 3.6573, 11.8429], [10.9712, -6.5282, 11.8252], [5.4816, -0.7687, 2.731], [5.5452, 3.6462, 6.4471], [0.0008, 3.6573, 15.4677], [5.4871, 0.7665, 4.5611], [5.487, -0.7876, 6.3728], [5.4821, 3.6382, 10.0431], [5.4744, -3.6405, 8.1611], [5.4884, 0.7704, 8.2], [5.4668, -0.7925, 10.0031], [5.4844, 3.6426, 13.6553], [5.3838, -3.668, 11.5946], [5.4778, 0.7806, 11.8258], [5.4633, -0.7268, 13.6553], [10.9661, -3.6566, 6.3432], [5.3837, -3.668, 15.716], [5.4778, 0.7805, 15.4848], [5.4668, -0.7925, 17.3074], [11.0293, -3.6486, 9.9392], [-0.0096, 3.6543, 8.2251], [5.4885, 0.7703, 19.1106], [0.0029, 6.5072, 10.0135], [3.5395, -3.6459, 13.6553], [3.6553, 3.6573, 11.8429], [14.6213, -6.5283, 11.8252], [9.1427, -0.7688, 2.731], [-1.8891, 3.6462, 6.4471], [3.6553, 3.6574, 15.4677], [9.1372, 0.7665, 4.5611], [9.1373, -0.7876, 6.3728], [-1.8259, 3.6382, 10.0431], [9.1499, -3.6405, 8.1611], [9.1359, 0.7704, 8.2], [9.1575, -0.7925, 10.0032], [-1.8283, 3.6425, 13.6553], [9.2405, -3.6679, 11.5946], [9.1465, 0.7806, 11.8258], [9.161, -0.7268, 13.6553], [3.6582, -3.6566, 6.3432], [9.2405, -3.668, 15.7159], [9.1465, 0.7806, 15.4847], [9.1575, -0.7925, 17.3074], [3.595, -3.6486, 9.9392], [3.6658, 3.6543, 8.2251], [9.1359, 0.7704, 19.1106], [3.6532, 6.5072, 10.0135], [2.9278, 4.0957, 2.731], [7.3121, 1.5276, 13.6553], [7.3121, -1.5411, 11.7971], [7.3121, 1.5258, 17.2823], [7.3122, -1.5411, 15.5134], [12.7962, -5.7582, 9.9972], [7.3122, -1.5485, 19.1223], [7.3122, 1.529, 2.731], [1.8281, 5.7517, 11.8328], [7.3122, 1.5366, 6.3891], [7.3121, -1.5431, 4.5535], [7.3122, 1.5258, 10.0282], [7.3121, -1.5485, 8.1883], [0.0059, 1.5542, 13.6553], [10.9977, -1.5406, 11.8166], [0.0015, 1.5398, 17.2932], [10.9977, -1.5406, 15.494], [5.4759, -5.7677, 9.9797], [10.9804, -1.54, 19.143], [-0.0527, 1.5642, 2.731], [5.4887, 5.7569, 11.8411], [-0.0082, 1.5271, 6.4066], [10.9728, -1.5379, 4.5452], [0.0015, 1.5398, 10.0174], [10.9804, -1.54, 8.1676], [3.6502, 1.5542, 13.6553], [3.6267, -1.5406, 11.8166], [3.6546, 1.5398, 17.2932], [3.6267, -1.5406, 15.494], [9.1484, -5.7677, 9.9797], [3.6439, -1.54, 19.143], [3.7088, 1.5642, 2.731], [-1.8325, 5.7569, 11.8411], [3.6643, 1.5271, 6.4066], [3.6515, -1.5379, 4.5452], [3.6546, 1.5398, 10.0174], [3.6439, -1.54, 8.1675]]}}}, "along b": {"the hops in one period of r²SCAN's route, each in some orientation and sense": [4, 3], "limiting hop": {"r²SCAN": 4, "PBEsol": 4, "RPBE": 4}, "migration barrier, eV": {"r²SCAN": 1.37, "PBEsol": 1.34, "RPBE": 1.25, "spread": "0.13 eV, or 9% of their mean size"}, "activation energy, with its formation, eV": {"r²SCAN": 4.92, "PBEsol": 4.83, "RPBE": 4.55, "spread": "0.37 eV, or 8% of their mean size"}, "r²SCAN migration volume": 3.2, "rates": {"r²SCAN unstable mode, i THz": 3.7, "r²SCAN Vineyard prefactor from form 1, in the fixed cell, THz": 18.0, "prefactor with thermal expansion, as used, THz": 48.0, "log10 of the passages over one such saddle each way, per second, over the number of defects in the lowest form": {"100 °C": {"r²SCAN": -4.9, "PBEsol": -4.4, "RPBE": -3.2, "spread": 1.7}, "300 °C": {"r²SCAN": 1.6, "PBEsol": 1.9, "RPBE": 2.7, "spread": 1.1}, "400 °C": {"r²SCAN": 3.4, "PBEsol": 3.6, "RPBE": 4.3, "spread": 0.9}}}, "log10 of the defect's own diffusion coefficient at 300 °C, in cm²/s": {"r²SCAN": -12.4, "PBEsol": -12.1, "RPBE": -11.3}, "limiting saddle, in r²SCAN": {"moving atoms": [{"element": "Si", "off the straight line": 0.08, "neighbours": {"Si": "1 at 2.24, 1 at 2.29, 1 at 2.40, 1 at 2.43, 1 at 2.60", "Hf": "1 at 2.64, 1 at 2.67, 1 at 2.78"}, "Bader charge": -0.57, "Bader volume": 15.1}, {"element": "Si", "off the straight line": 0.06, "neighbours": {"Si": "1 at 2.25, 1 at 2.29, 1 at 2.43, 1 at 2.46, 1 at 2.60", "Hf": "1 at 2.64, 1 at 2.69, 1 at 2.76"}, "Bader charge": -0.54, "Bader volume": 15.2}], "structure": {"elements, in order": "Si73Hf36", "positions": [[5.5896, -3.0195, 13.0457], [7.3228, 3.6572, 11.8299], [7.3019, -6.4857, 11.8322], [1.8297, -0.7592, 2.723], [1.846, 3.6435, 6.393], [7.3153, 3.6609, 15.466], [1.8392, 0.7877, 4.5437], [1.8284, -0.7683, 6.3611], [1.8244, 3.6378, 10.0194], [12.7385, -3.643, 8.1295], [1.8254, 0.7826, 8.1849], [1.8369, -0.781, 10.0013], [1.8318, 3.6371, 13.6488], [12.6767, -3.6537, 11.825], [1.8331, 0.7676, 11.8236], [1.8245, -0.7614, 13.6576], [7.3307, -3.6537, 6.3445], [12.6959, -3.6481, 15.5828], [1.8318, 0.7877, 15.4753], [1.8323, -0.7752, 17.2959], [7.3028, -3.6543, 10.0214], [7.3175, 3.6575, 8.2198], [1.8417, 0.7815, 19.1051], [-3.6476, 6.5314, 10.014], [10.9566, -3.6516, 13.6688], [-0.0027, 3.6518, 11.8303], [10.9712, -6.5416, 11.824], [5.4906, -0.7869, 2.733], [5.4731, 3.6415, 6.4421], [0.0015, 3.6543, 15.463], [5.4981, 0.7723, 4.5544], [5.4967, -0.7758, 6.3684], [5.4916, 3.6387, 10.0216], [5.5275, -3.6401, 8.1538], [5.4906, 0.7656, 8.2044], [5.4882, -0.8099, 10.0249], [5.4914, 3.6443, 13.6487], [4.221, -4.3209, 11.7552], [5.4915, 0.806, 11.8062], [5.4962, -0.6378, 13.6575], [10.9483, -3.6511, 6.3413], [5.478, -3.6264, 15.5763], [5.4921, 0.8421, 15.4953], [5.4871, -0.7617, 17.2909], [10.97, -3.6547, 9.9636], [-0.0018, 3.6545, 8.1993], [5.4905, 0.7855, 19.1178], [0.0023, 6.5094, 10.003], [3.3915, -3.6282, 13.8977], [3.6587, 3.6474, 11.8313], [14.6234, -6.685, 11.8238], [9.1449, -0.8293, 2.7494], [-1.8382, 3.6506, 6.4024], [3.6549, 3.6551, 15.4588], [9.1342, 0.7659, 4.5479], [9.1428, -0.7834, 6.3699], [-1.8189, 3.6448, 10.0197], [9.1069, -3.6427, 8.208], [9.1543, 0.785, 8.1839], [9.1613, -0.7737, 9.9979], [-1.824, 3.6469, 13.6541], [9.1715, -3.6495, 11.7824], [9.1505, 0.7747, 11.8312], [9.1654, -0.7601, 13.6613], [3.6646, -3.6499, 6.3422], [9.1863, -3.6422, 15.5537], [9.1471, 0.7869, 15.4749], [9.1375, -0.7863, 17.2877], [3.6251, -3.6302, 9.7045], [3.652, 3.6532, 8.2154], [9.1315, 0.7591, 19.1027], [3.6543, 6.45, 9.9809], [2.1587, 3.6306, 2.7619], [7.3221, 1.5568, 13.6506], [7.3779, -1.5068, 11.8385], [7.3164, 1.5473, 17.287], [7.32, -1.5447, 15.478], [12.7995, -5.7516, 10.0075], [7.3084, -1.5443, 19.1072], [7.3006, 1.5301, 2.723], [1.8245, 5.7351, 11.8271], [7.3108, 1.5424, 6.3913], [7.3154, -1.5465, 4.5517], [7.326, 1.5407, 10.0073], [7.3216, -1.5372, 8.1869], [0.0075, 1.5471, 13.6508], [10.9753, -1.5405, 11.8213], [0.0067, 1.5442, 17.2858], [10.9698, -1.538, 15.4896], [5.4744, -5.7926, 9.9506], [10.976, -1.5361, 19.1209], [-0.0146, 1.5945, 2.7451], [5.4878, 5.7467, 11.8297], [0.0016, 1.5478, 6.3644], [10.9783, -1.5395, 4.55], [0.0059, 1.5423, 10.0084], [10.9719, -1.537, 8.1772], [3.6596, 1.5475, 13.6486], [3.6415, -1.6032, 11.8508], [3.6569, 1.5444, 17.2954], [3.6524, -1.5185, 15.4935], [9.1495, -5.7595, 10.004], [3.6615, -1.5381, 19.1194], [3.6941, 1.5092, 2.7265], [-1.8257, 5.7521, 11.8321], [3.6634, 1.5375, 6.3842], [3.6604, -1.536, 4.5439], [3.6531, 1.5391, 10.0071], [3.662, -1.5141, 8.1543]]}}}, "along c": {"the hops in one period of r²SCAN's route, each in some orientation and sense": [2], "limiting hop": {"r²SCAN": 2, "PBEsol": 2, "RPBE": 2}, "migration barrier, eV": {"r²SCAN": 0.84, "PBEsol": 0.87, "RPBE": 0.71, "spread": "0.16 eV, or 20% of their mean size"}, "activation energy, with its formation, eV": {"r²SCAN": 4.38, "PBEsol": 4.36, "RPBE": 4.01, "spread": "0.37 eV, or 9% of their mean size"}, "r²SCAN migration volume": 4.5, "rates": {"r²SCAN unstable mode, i THz": 3.9, "r²SCAN Vineyard prefactor from form 1, in the fixed cell, THz": 2.9, "prefactor with thermal expansion, as used, THz": 12.0, "log10 of the passages over one such saddle each way, per second, over the number of defects in the lowest form": {"100 °C": {"r²SCAN": 1.8, "PBEsol": 1.3, "RPBE": 3.5, "spread": 2.2}, "300 °C": {"r²SCAN": 5.7, "PBEsol": 5.4, "RPBE": 6.8, "spread": 1.4}, "400 °C": {"r²SCAN": 6.8, "PBEsol": 6.6, "RPBE": 7.8, "spread": 1.2}}}, "log10 of the defect's own diffusion coefficient at 300 °C, in cm²/s": {"r²SCAN": -9.2, "PBEsol": -9.4, "RPBE": -8.0}, "limiting saddle, in r²SCAN": {"moving atoms": [{"element": "Si", "off the straight line": 0.04, "neighbours": {"Si": "1 at 2.20, 2 at 2.28, 1 at 2.56, 1 at 2.71", "Hf": "1 at 2.65, 2 at 2.73"}}, {"element": "Si", "off the straight line": 0.04, "neighbours": {"Si": "1 at 2.20, 2 at 2.28, 1 at 2.56, 1 at 2.71", "Hf": "1 at 2.65, 2 at 2.73"}}], "structure": {"elements, in order": "Si73Hf36", "positions": [[5.4841, -3.1919, 14.3753], [7.3116, 3.6546, 11.8638], [7.3207, -6.5191, 11.8312], [1.8241, -0.7503, 2.7468], [2.0698, 3.6224, 6.4698], [7.313, 3.6492, 15.476], [1.7998, 0.8329, 4.5517], [1.8241, -0.7503, 6.3566], [1.8385, 3.6435, 10.0536], [12.7957, -3.6402, 8.1639], [1.8366, 0.7757, 8.1965], [1.8282, -0.7782, 10.0044], [1.8278, 3.6378, 13.6673], [12.7432, -3.6418, 11.7513], [1.824, 0.7781, 11.8316], [1.8123, -0.7783, 13.6386], [7.3119, -3.657, 6.3604], [12.7568, -3.662, 15.476], [1.823, 0.7563, 15.476], [1.8124, -0.7783, 17.3134], [7.3226, -3.6513, 9.9741], [7.2591, 3.653, 8.2764], [1.824, 0.7781, 19.1204], [-3.6559, 6.5166, 10.0233], [10.9682, -3.6502, 13.6263], [0.0, 3.6562, 11.8608], [10.9682, -6.5328, 11.8287], [5.4841, -0.8044, 2.7281], [5.4841, 3.6446, 6.4014], [0.0, 3.653, 15.476], [5.4841, 0.7372, 4.5517], [5.4841, -0.8044, 6.3753], [5.4841, 3.6433, 10.0706], [5.4841, -3.6386, 8.1669], [5.4841, 0.762, 8.1991], [5.4841, -0.7883, 10.0065], [5.4841, 3.6395, 13.6664], [5.4841, -3.6309, 11.6996], [5.4841, 0.8006, 11.8176], [5.4841, -0.7374, 13.6389], [10.9682, -3.6553, 6.3614], [5.4841, -3.1918, 16.5766], [5.4841, 0.7789, 15.476], [5.4841, -0.7375, 17.3131], [10.9682, -3.6514, 9.9571], [0.0, 3.6639, 8.3281], [5.4841, 0.8006, 19.1344], [0.0, 6.5066, 10.0212], [3.4142, -3.6723, 13.558], [3.6566, 3.6546, 11.8638], [14.6157, -6.5191, 11.8312], [9.1441, -0.7503, 2.7468], [-2.0698, 3.6224, 6.4698], [3.6552, 3.6492, 15.476], [9.1684, 0.8329, 4.5517], [9.1441, -0.7504, 6.3566], [-1.8385, 3.6435, 10.0536], [9.1407, -3.6402, 8.1639], [9.1316, 0.7757, 8.1965], [9.1401, -0.7782, 10.0044], [-1.8278, 3.6378, 13.6673], [9.1932, -3.6418, 11.7513], [9.1442, 0.7781, 11.8316], [9.1559, -0.7783, 13.6386], [3.6563, -3.657, 6.3604], [9.1796, -3.662, 15.476], [9.1452, 0.7563, 15.476], [9.1558, -0.7783, 17.3134], [3.6456, -3.6513, 9.9742], [3.7091, 3.653, 8.2764], [9.1442, 0.7781, 19.1203], [3.656, 6.5167, 10.0233], [2.0698, 3.6225, 2.6337], [7.3124, 1.5308, 13.6561], [7.3323, -1.5389, 11.7957], [7.3124, 1.5308, 17.2958], [7.3594, -1.5409, 15.4759], [12.7949, -5.7528, 10.0035], [7.3323, -1.5389, 19.1563], [7.2818, 1.5193, 2.725], [1.8355, 5.7533, 11.8499], [7.2818, 1.5193, 6.3785], [7.3175, -1.5463, 4.5517], [7.3108, 1.542, 10.0242], [7.3196, -1.5414, 8.1778], [0.0, 1.5423, 13.6594], [10.9682, -1.5331, 11.8095], [0.0, 1.5423, 17.2925], [10.9682, -1.5482, 15.476], [5.4841, -5.7507, 9.9971], [10.9682, -1.5331, 19.1424], [0.0, 1.5686, 2.6718], [5.4841, 5.7628, 11.855], [0.0, 1.5686, 6.4316], [10.9682, -1.5407, 4.5517], [0.0, 1.5441, 10.0306], [10.9682, -1.532, 8.1727], [3.6559, 1.5308, 13.6561], [3.6359, -1.5389, 11.7957], [3.6559, 1.5308, 17.2959], [3.6088, -1.541, 15.476], [9.1415, -5.7528, 10.0035], [3.636, -1.5389, 19.1563], [3.6864, 1.5193, 2.725], [-1.8355, 5.7533, 11.8499], [3.6864, 1.5193, 6.3785], [3.6507, -1.5463, 4.5517], [3.6574, 1.542, 10.0243], [3.6486, -1.5415, 8.1778]]}}}}, "for reference, copper's vacancy, calculated alike": {"migration barrier, eV": {"r²SCAN": 0.81, "PBEsol": 0.82, "RPBE": 0.69}, "activation energy, with its formation, eV": {"r²SCAN": 1.96, "PBEsol": 2.07, "RPBE": 1.68}}, "run_times": ["r²SCAN relaxation of the crystal, and its stresses in each functional, in our DFT code (6 atoms): 218 s on 16 vCPUs (AMD EPYC).", "r²SCAN relaxation in our DFT code (108 atoms): 17 s on 16 vCPUs (AMD EPYC).", "r²SCAN single point, with a search for lower electronic states, in our DFT code (108 atoms): 450 s on 16 vCPUs (Intel Xeon).", "PBEsol single point, with a search for lower electronic states, in our DFT code (108 atoms): 221 s on 16 vCPUs (AMD EPYC).", "RPBE single point, with a search for lower electronic states, in our DFT code (108 atoms): 243 s on 16 vCPUs (AMD EPYC).", "r²SCAN vibrations in our DFT code, 5 runs (108 to 109 atoms): 20 to 827 s each on one H200.", "search for forms and paths on a learned potential (109 atoms): 3,036 s on 16 vCPUs (AMD EPYC).", "r²SCAN single points on proposed structures in our DFT code, 2 runs (109 atoms): 13 to 19 s each on one H200.", "r²SCAN relaxation in our DFT code (109 atoms): 9 s on one H200.", "r²SCAN climbing-image elastic band in our DFT code, 3 runs (109 atoms): 22 to 24 s each on one H200.", "r²SCAN climbing-image elastic band in our DFT code (109 atoms): 21 s on one H100.", "r²SCAN single point, with a search for lower electronic states, in our DFT code, 5 runs (109 atoms): 21 to 25 s each on one H200.", "PBEsol single point, with a search for lower electronic states, in our DFT code, 5 runs (109 atoms): 14 to 22 s each on one H200.", "RPBE single point, with a search for lower electronic states, in our DFT code, 5 runs (109 atoms): 14 to 17 s each on one H200.", "r²SCAN vibrations in our DFT code (109 atoms): 235 s on one H100."]}